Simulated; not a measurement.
{"material": "R3m MoS₂(0001) on F-43m InAs(111)A", "family": "junctions of semiconductors and insulators", "design": {"substrate": "InAs", "film": "MoS2 R3m", "fit": 1}, "method": "One abrupt interface between two stoichiometric slabs in vacuum, at 0 K, with the film strained to the substrate. Indices are on the axes of each space group's standard setting. Each crystal was relaxed beforehand in r²SCAN+rVV10 in VASP. The learned potential PET-MAD ranked its faces and endings, and with D3 chose the arrangement, and but for magnetic metals and some other magnets set the film's thinning and inner displacements and each slab's far face, which DFT holds as they are. r²SCAN+rVV10 in our DFT code (PAW, 480 eV, dipole correction) relaxed up to 6 Å on each side of the interface, and the same atoms of each slab alone, for up to three pairs of endings. The values are those of the pair with the highest work of separation less the cost of its two cuts, which is the potential's less what the bare slabs gain in DFT. Band edges are those of the unstrained bulk crystals in HSE06, plus any spin–orbit shift from r²SCAN in VASP, lined up by the atoms' potentials in each slab's middle, and followed to the interface along any field there.", "check_against_measurements": {"summary": "The valence offsets were compared with published measurements on 103 pairs, whatever face was measured, and the conduction offsets on 40, many of them derived from measured gaps. They were 0.91 and 0.93 eV off (root mean square). Half of the valence offsets were within 0.38 eV, but 19 missed by over 1 eV, and the worst by 3.9 eV. Sorted afterwards, those with a face that is said to be made neutral by a partly filled plane, or with a warning of a field, did no better than predicting no change, and those with a gap of over 6 eV were about 1.2 eV off. The work and the dipole are unchecked. About a fifth of the library was added after this comparison: most of its magnets, ordered alloys and semimetals, every crystal of over 24 atoms, and those with Pr, Nd or a noble gas.", "properties": {"valence offset": {"bar": "missed, with a mean error in a change of 0.92 eV, against a bar of 0.35 and 1.76 for predicting no change", "least_change_taken_as_resolved": "0.95 eV"}, "conduction offset": {"bar": "missed, with a mean error in a change of 0.70 eV, against a bar of 0.35 and 1.42 for predicting no change", "least_change_taken_as_resolved": "0.95 eV"}}}, "known_limit": "Our DFT code often warns that a k-mesh, which is shifted off Γ, lacks the crystal's symmetry. For 107 bulk crystals with that warning, the HSE06 gaps were within 0.1 eV of VASP's. Its effect on the slabs is untested.", "warnings": ["Nothing tests how far the two crystals would react in time, or whether this interface could be grown. Other faces, endings or oxygen contents can give very different values."], "caution": "Some of these results are doubtful; see the notes after them.", "substrate": {"formula": "InAs", "space_group": "F-43m", "lattice_lengths_A": [6.088, 6.088, 6.088], "face": "(111)A", "cells_in_the_ending": 4, "outer_planes_before_relaxing": "In₃, As₄ at 0.9 Å", "on_the_relaxed_bare_face": "each element's outermost atom lies at a depth of 0.0 Å for In and 0.1 Å for As", "hse06_gap_eV": 0.29, "r2scan_rvv10_gap_without_spin_orbit_coupling_eV": 0.12, "spin_orbit_coupling_included": true, "bare_ionisation_energy_eV": 4.5, "bare_electron_affinity_eV": 4.21}, "film": {"formula": "MoS2", "space_group": "R3m", "lattice_lengths_A": [3.178, 3.178, 18.608], "face": "(0001)", "cells_in_the_ending": 1, "outer_planes_before_relaxing": "S, Mo at 1.6 Å", "on_the_relaxed_bare_face": "each element's outermost atom lies at a depth of 0.0 Å for S and 1.5 Å for Mo", "note": "The lattice lengths are the unstrained crystal's, and the bare levels the strained film's.", "hse06_gap_eV": 1.41, "r2scan_rvv10_gap_without_spin_orbit_coupling_eV": 1.02, "spin_orbit_coupling_included": true, "bare_ionisation_energy_eV": 5.85, "bare_electron_affinity_eV": 4.44}, "fit": "7 cells of MoS₂(0001) on 4 of InAs(111)A, with [1-540] along [10-1], in 64.2 Å² and 140 atoms; the film is strained by +2.4% and +2.4% in the plane and −1.0% along its normal", "values": {"valence_offset_eV": -0.84, "conduction_offset_eV": 0.28, "work_of_separation_J_per_m2": 0.36, "shortest_distance_across_A": 3.2, "interface_dipole_eV": 0.51, "alignment": "straddling (type I), with the lower conduction edge in InAs and the higher valence edge in InAs"}, "standard_errors": {}, "definitions": {"valence_offset_eV": "The film's valence edge less the substrate's.", "conduction_offset_eV": "The film's conduction edge less the substrate's.", "work_of_separation_J_per_m2": "The energy to part the interface into two relaxed slabs, with the film still strained.", "shortest_distance_across_A": "The shortest distance between an atom of the substrate and one of the film.", "interface_dipole_eV": "How far joining raises the film's levels against the substrate's, from where a common vacuum level puts them."}, "search": ["the learned potential PET-MAD, with D3's dispersion, relaxed 32 placings of 2 pairs of endings, and has a work of separation of 0.41 J/m² for this one", "InAs(111)A is made neutral by a partly filled outer plane, and ends, before relaxing and in 4 cells of its face, in In₃, As₄ at 0.9 Å", "MoS₂ ends, before relaxing and in one cell of its face, in S, Mo at 1.6 Å"], "other_endings": ["in the same DFT with InAs ending in As, In₄ at 2.6 Å, which ranks 0.41 J/m² behind: valence offset +0.14 eV, conduction offset +1.26 eV, dipole +0.77 eV and work of separation 0.10 J/m², with a bare ionisation energy of 5.23 eV for InAs and S–As nearest across (its joined cell's furthest atom, of As, moved 2.71 Å; less sure, for a field in a slab, charge in r²SCAN's own bands, a rearranged joined cell and a rearranged bare slab)"], "bonding": "shortest distance across 3.20 Å (S–In, the film's atom first); contacts within 1.17 times their covalent radii and 0.7 Å of both atoms' shortest: none", "structure": {"cell_A": [[8.609, 0.0, 0.0], [-4.305, 7.456, 0.0], [0.0, 0.0, 60.48]], "symbols": "In As As As As In In In In As As As As In In In In As As As As In In In In As As As As In In In In As As As As In In In In As As As As In In In In As As As As In In In S Mo S S Mo S S Mo S S Mo S S Mo S S Mo S S Mo S S Mo S S Mo S S Mo S S Mo S S Mo S S Mo S S Mo S S Mo S S Mo S S Mo S S Mo S S Mo S S Mo S S Mo S S Mo S S Mo S S Mo S S Mo S S Mo S S Mo S S Mo S", "substrate_atoms": 56, "positions_from_the_learned_potential_A": [[0.0, 7.45, 6.58], [2.04, 6.27, 8.09], [4.3, 2.35, 8.09], [-2.03, 6.27, 8.09], [-0.0, 2.48, 7.61], [0.0, 0.14, 8.79], [-2.02, 3.65, 8.79], [0.01, 7.45, 9.43], [2.02, 3.65, 8.79], [4.31, 7.45, 11.49], [6.46, 3.73, 11.49], [4.3, 0.0, 11.92], [2.16, 3.73, 11.49], [2.15, 1.24, 12.45], [-0.0, 4.97, 12.45], [6.46, 1.24, 12.45], [4.3, 4.97, 12.45], [2.15, 1.24, 15.08], [-0.0, 4.97, 15.08], [6.46, 1.24, 15.08], [4.3, 4.97, 15.08], [4.3, 2.49, 15.96], [2.15, 6.21, 15.96], [0.0, 2.49, 15.96], [-2.15, 6.21, 15.96], [4.3, 2.49, 18.6], [2.15, 6.21, 18.6], [0.0, 2.49, 18.6], [-2.15, 6.21, 18.6], [-2.15, 3.73, 19.48], [4.3, 7.46, 19.48], [2.15, 3.73, 19.48], [-0.0, 7.46, 19.48], [-2.15, 3.73, 22.11], [4.3, 7.46, 22.11], [2.15, 3.73, 22.11], [-0.0, 7.46, 22.11], [0.0, 4.97, 22.99], [2.15, 1.24, 22.99], [4.3, 4.97, 22.99], [6.46, 1.24, 22.99], [0.01, 4.97, 25.63], [2.16, 1.23, 25.61], [4.3, 4.98, 25.61], [6.48, 1.25, 25.61], [2.16, 6.23, 26.54], [4.32, 2.49, 26.45], [-2.16, 6.21, 26.54], [0.03, 2.47, 26.54], [2.44, 6.42, 29.18], [4.32, 2.49, 29.11], [-2.45, 6.35, 29.18], [0.06, 2.15, 29.18], [-1.95, 3.79, 29.36], [-0.02, 7.27, 29.39], [2.03, 3.85, 29.38], [-0.41, 6.74, 53.9], [0.2, 4.96, 52.36], [-0.41, 6.74, 50.83], [5.13, 0.7, 47.8], [1.44, 6.38, 46.27], [5.13, 0.7, 44.73], [1.44, 6.38, 41.66], [-0.41, 6.74, 40.13], [1.44, 6.38, 38.59], [-0.42, 6.74, 35.56], [0.19, 4.96, 34.02], [-0.41, 6.76, 32.5], [5.12, 5.67, 53.9], [5.74, 3.9, 52.36], [5.12, 5.67, 50.83], [-2.25, 7.09, 47.8], [-1.64, 5.32, 46.27], [-2.25, 7.09, 44.73], [-1.64, 5.32, 41.66], [5.13, 5.67, 40.13], [-1.64, 5.32, 38.59], [5.11, 5.69, 35.58], [5.72, 3.91, 34.05], [5.1, 5.67, 32.5], [-1.02, 3.54, 53.9], [-0.41, 1.77, 52.36], [-1.03, 3.54, 50.83], [0.21, 4.96, 47.8], [0.82, 3.19, 46.27], [0.21, 4.96, 44.73], [0.82, 3.19, 41.66], [-1.02, 3.54, 40.13], [0.82, 3.19, 38.59], [-1.03, 3.55, 35.57], [-0.42, 1.77, 34.03], [-1.06, 3.55, 32.51], [2.05, 4.61, 53.9], [2.66, 2.83, 52.36], [2.05, 4.61, 50.83], [3.28, 6.03, 47.8], [3.9, 4.25, 46.27], [3.28, 6.03, 44.73], [3.9, 4.25, 41.66], [2.05, 4.61, 40.13], [3.9, 4.25, 38.59], [2.03, 4.61, 35.56], [2.65, 2.82, 34.05], [2.04, 4.58, 32.51], [4.51, 2.48, 53.9], [5.12, 0.7, 52.36], [4.51, 2.48, 50.83], [5.74, 3.9, 47.8], [6.36, 2.12, 46.27], [5.74, 3.9, 44.73], [6.36, 2.12, 41.66], [4.51, 2.48, 40.13], [6.36, 2.12, 38.59], [4.5, 2.48, 35.59], [5.13, 0.71, 34.05], [4.5, 2.48, 32.53], [6.97, 0.35, 53.9], [3.28, 6.03, 52.36], [6.97, 0.35, 50.83], [-0.41, 1.77, 47.8], [-4.1, 7.45, 46.27], [-0.41, 1.77, 44.73], [-4.1, 7.45, 41.66], [6.97, 0.35, 40.13], [-4.1, 7.45, 38.59], [6.97, 0.35, 35.57], [3.27, 6.03, 34.03], [6.96, 0.36, 32.5], [1.43, 1.41, 53.9], [-2.26, 7.09, 52.36], [1.43, 1.41, 50.83], [2.67, 2.83, 47.8], [3.28, 1.06, 46.27], [2.67, 2.83, 44.73], [3.28, 1.06, 41.66], [1.44, 1.41, 40.13], [3.28, 1.06, 38.59], [1.42, 1.41, 35.57], [-2.27, 7.09, 34.03], [1.43, 1.41, 32.5]], "relaxed_positions_A": [[0.0, 7.45, 6.58], [2.04, 6.27, 8.09], [4.3, 2.35, 8.09], [-2.03, 6.27, 8.09], [-0.0, 2.48, 7.61], [0.0, 0.14, 8.79], [-2.02, 3.65, 8.79], [0.01, 7.45, 9.43], [2.02, 3.65, 8.79], [4.31, 7.45, 11.49], [6.46, 3.73, 11.49], [4.3, 0.0, 11.92], [2.16, 3.73, 11.49], [2.15, 1.24, 12.45], [0.0, 4.97, 12.45], [6.46, 1.24, 12.45], [4.3, 4.97, 12.45], [2.15, 1.24, 15.08], [0.0, 4.97, 15.08], [6.46, 1.24, 15.08], [4.3, 4.97, 15.08], [4.3, 2.49, 15.96], [2.15, 6.21, 15.96], [0.0, 2.49, 15.96], [-2.15, 6.21, 15.96], [4.3, 2.49, 18.6], [2.15, 6.21, 18.6], [0.0, 2.49, 18.6], [-2.15, 6.21, 18.6], [-2.15, 3.73, 19.48], [4.3, 7.46, 19.48], [2.15, 3.73, 19.48], [0.0, 7.46, 19.48], [-2.15, 3.73, 22.11], [4.3, 7.46, 22.11], [2.15, 3.73, 22.11], [0.0, 7.46, 22.11], [0.0, 4.97, 22.99], [2.15, 1.24, 22.99], [4.3, 4.97, 22.99], [6.46, 1.24, 22.99], [-0.0, 4.98, 25.64], [2.15, 1.23, 25.61], [4.3, 4.98, 25.61], [6.47, 1.25, 25.61], [2.16, 6.23, 26.55], [4.31, 2.49, 26.47], [-2.17, 6.22, 26.55], [0.02, 2.48, 26.55], [2.44, 6.4, 29.2], [4.32, 2.48, 29.15], [-2.49, 6.38, 29.2], [0.05, 2.16, 29.2], [-1.95, 3.82, 29.35], [-0.03, 7.25, 29.37], [2.02, 3.85, 29.37], [-0.42, 6.74, 53.92], [0.19, 4.96, 52.39], [-0.42, 6.74, 50.85], [5.12, 0.7, 47.83], [1.43, 6.39, 46.29], [5.12, 0.7, 44.76], [1.43, 6.39, 41.69], [-0.42, 6.74, 40.15], [1.43, 6.39, 38.62], [-0.42, 6.73, 35.56], [0.19, 4.96, 34.03], [-0.41, 6.75, 32.51], [5.11, 5.67, 53.92], [5.73, 3.9, 52.39], [5.11, 5.68, 50.85], [-2.26, 7.1, 47.83], [-1.65, 5.32, 46.29], [-2.26, 7.1, 44.76], [-1.65, 5.32, 41.69], [5.12, 5.68, 40.15], [-1.65, 5.32, 38.62], [5.11, 5.68, 35.57], [5.72, 3.9, 34.06], [5.1, 5.67, 32.51], [-1.04, 3.54, 53.92], [-0.42, 1.77, 52.39], [-1.04, 3.55, 50.85], [0.2, 4.96, 47.83], [0.81, 3.19, 46.29], [0.2, 4.97, 44.76], [0.81, 3.19, 41.69], [-1.03, 3.55, 40.15], [0.81, 3.19, 38.62], [-1.03, 3.55, 35.57], [-0.42, 1.77, 34.04], [-1.06, 3.55, 32.51], [2.04, 4.61, 53.92], [2.65, 2.83, 52.39], [2.04, 4.61, 50.85], [3.27, 6.03, 47.83], [3.89, 4.26, 46.29], [3.27, 6.03, 44.76], [3.89, 4.26, 41.69], [2.04, 4.61, 40.15], [3.89, 4.26, 38.62], [2.03, 4.61, 35.56], [2.65, 2.82, 34.05], [2.04, 4.59, 32.51], [4.5, 2.48, 53.92], [5.11, 0.7, 52.39], [4.5, 2.48, 50.85], [5.73, 3.9, 47.83], [6.35, 2.13, 46.29], [5.73, 3.9, 44.76], [6.35, 2.12, 41.69], [4.5, 2.48, 40.15], [6.35, 2.12, 38.62], [4.5, 2.48, 35.59], [5.12, 0.71, 34.05], [4.5, 2.48, 32.54], [6.96, 0.35, 53.92], [3.27, 6.03, 52.39], [6.96, 0.35, 50.85], [-0.42, 1.77, 47.83], [-4.11, 7.45, 46.29], [-0.42, 1.77, 44.76], [-4.11, 7.45, 41.69], [6.96, 0.35, 40.15], [-4.11, 7.45, 38.62], [6.97, 0.35, 35.57], [3.27, 6.03, 34.04], [6.96, 0.36, 32.51], [1.42, 1.41, 53.92], [-2.27, 7.09, 52.39], [1.42, 1.41, 50.85], [2.66, 2.83, 47.83], [3.27, 1.06, 46.29], [2.66, 2.83, 44.76], [3.27, 1.06, 41.69], [1.43, 1.42, 40.15], [3.27, 1.06, 38.62], [1.42, 1.4, 35.57], [-2.27, 7.09, 34.04], [1.43, 1.41, 32.5]], "largest_force_eV_per_A": 0.023}, "notes_on_the_results": {"warnings": ["InAs's bare levels, and so the dipole, are those of its partly filled plane, and may be far from a real surface's. So may the line-up, where the crystals hardly bond.", "r²SCAN all but closes InAs's gap, so its edges are less sure.", "The joined cell has next to no gap in r²SCAN, so the offsets depend on how the states there are filled."]}, "run_times": ["structure search with the learned potential PET-MAD and D3 (140 atoms): 369 s on 16 vCPUs (AMD EPYC).", "r²SCAN+rVV10 potentials and edges of a bulk crystal in our DFT code, 2 runs (2 to 3 atoms): 4 to 9 s each on 16 vCPUs (AMD EPYC).", "HSE06 band edges of a bulk crystal in our DFT code, 2 runs (2 to 3 atoms): 6 to 17 s each on 16 vCPUs (AMD EPYC).", "r²SCAN+rVV10 relaxation of a slab in our DFT code, 5 runs (56 to 140 atoms): 36 to 169 s each on 16 vCPUs (AMD EPYC, Intel Xeon).", "r²SCAN+rVV10 single point of a slab in our DFT code, 5 runs (56 to 140 atoms): 44 to 243 s each on 16 vCPUs (AMD EPYC)."]}